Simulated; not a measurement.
{"formula": "Mn2S3", "space_group": "P-31c", "property": "orbital make-up of the electronic states", "method": {"name": "r²SCAN, with Löwdin's projections of the states", "program": "our DFT code", "known_error": "In our tests on 61 crystals, our DFT code and VASP agreed within 0.05 eV on a centre and 1 point on a share nine times in ten, but another choice of orbitals often changes a share by 10 to 60% of itself, and typically moves a centre by 0.1 eV, or by 0.3 for an early metal's d and 0.7 for a metal's p."}, "notes": ["Our DFT code projects the states on free atoms' orbitals, made orthogonal by Löwdin's method, and our own script averages over energy, so counts and shares are approximate.", "A shell's centre is the mean energy of the middle 80% of its filled states, over all its element's atoms, and its marks are the means around their 10% and 90% points. Its count includes its share of the bonds, so a formally empty shell has one too.", "Energies are from the Fermi level, and states are counted down to −12 eV, or −17 for S 3p. A shell may have gaps between its marks, so its centre is a mean and needn't be a level. Weight in a distant band can pull a mark far out, and the centre too.", "Densities of states are of both spins, and are converged to about 5%, except beside narrow peaks and in dips. Those at the Fermi level are averaged over about 0.1 eV, so beside a steep edge they take in its tail.", "The rest of the states lies in shells that aren't named, such as most elements' outer s, or in no orbital, as between the atoms. Most metals' empty p shells aren't projected on, so their neighbours' counts and shares take in part of that weight.", "The remaining notes are on the crystal's structure and ground state.", "Without a U, r²SCAN can turn an insulating sulfide or selenide with moments into a metal, as r²SCAN did GaV₄S₈ in our tests, though most such metals had no gap in HSE06 either.", "r²SCAN can give a metal moments that are too large, or that the real one lacks, and can choose the wrong order.", "r²SCAN's large moments on Mn made several metals' volumes over 5% too large in our tests."], "caution": "The crystal's structure or ground state is in some doubt; see the notes after the results.", "values": {"filled_shells": {"Mn 3d": {"electrons_per_atom": 5.3, "centre_eV": -3.61, "lower_mark_eV": -5.3, "upper_mark_eV": -1.6}, "S 3p": {"electrons_per_atom": 4.8, "centre_eV": -3.68, "lower_mark_eV": -5.9, "upper_mark_eV": -1.4}}, "states_at_the_fermi_level_per_eV_per_atom": 0.41, "mean_states_per_eV_per_atom_in_ranges_from_the_fermi_level": {"−1.5 to 0 eV": 0.33, "−0.3 to 0 eV": 0.32, "0 to 0.3 eV": 0.48, "0 to 1.5 eV": 0.51}, "shares_at_the_fermi_level_percent": {"S 3p": 49, "Mn 3d": 45, "the rest": 5}, "states_at_the_fermi_level_per_eV_per_atom_of_its_element": {"Mn 3d": 0.47, "S 3p": 0.34}}, "structure": {"cell": {"a": 6.011, "c": 11.734}, "sites": [["Mn", "2b", 0, 0, 0], ["Mn", "2c", "1/3", "2/3", 0.25], ["Mn", "4f", "1/3", "2/3", 0.5065], ["S", "12i", 0.0105, 0.3474, 0.1144]], "relaxed_in": "r²SCAN", "starting_structure": "a guess, made by putting other elements into another crystal's structure, and relaxing or resizing it with learned potentials"}, "ground_state": {"method": "r²SCAN", "program": "our DFT code", "energy_above_hull_meV_per_atom": 41, "magnetic_order": "antiferromagnetic"}, "notes_on_the_results": {"notes": ["Within 1.5 eV of the Fermi level the density of states, per eV and atom and averaged over about 0.1 eV, is highest (1.19) at the upper end of that range. Within 1.5 eV of the Fermi level it is lowest (0.18) at −0.65 eV.", "The remaining notes are on the crystal's structure and ground state.", "In its magnetic order, a distortion strains the crystal by up to 0.8% and shifts atoms by up to 0.05 Å, which is averaged out in the structure that is given."]}, "run_times": {"this_property": ["Our DFT code, r²SCAN single point with density of states (40 atoms, 72 k-points, 462-point k-mesh for the density of states, spin-polarised): 9.4 min on 16 vCPUs (Intel Xeon)."]}}